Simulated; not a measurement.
{"formula": "Y4CCl6", "space_group": "Pbam", "property": "plasma frequency and Fermi velocity", "method": {"name": "r²SCAN+rVV10", "program": "The DFT code and BoltzTraP2 26.3.1", "known_error": "In our tests on 28 metals, its plasma frequencies missed the measured ones by 13% in the median and were mostly too high, most of all in the magnets Fe and FeSn, at 1.7 and 2.6 times the measured."}, "notes": ["BoltzTraP2 interpolated the bands from 189 irreducible k-points. The sums over the Fermi surface are at 300 K, without spin–orbit coupling. The plasma frequency is Drude's, unscreened. All electrons are taken to have one mean free path λ, which isn't calculated. Correlations that make electrons heavier are left out."], "caution": "Some of these results are doubtful; see the notes after them.", "values": {"plasma_frequency_eV": 1.97, "rms_fermi_velocity_1e5_m_per_s": 3.63, "resistivity_times_mean_free_path_1e-16_ohm_m2": 48.1, "lowest_plasma_frequency_eV": 0.7, "highest_plasma_frequency_eV": 3.26, "resistivity_times_mean_free_path_along_best_axis_1e-16_ohm_m2": 18.5, "resistivity_times_mean_free_path_along_worst_axis_1e-16_ohm_m2": 243}, "structure": {"cell": {"a": 12.227, "b": 12.825, "c": 3.749}, "sites": [["Y", "4g", 0.1212, 0.1515, 0], ["Y", "4h", 0.1083, 0.9212, 0.5], ["C", "2a", 0, 0, 0], ["Cl", "4g", 0.2432, 0.826, 0], ["Cl", "4h", 0.0087, 0.2604, 0.5], ["Cl", "4h", 0.2389, 0.5769, 0.5]], "relaxed_in": "r²SCAN+rVV10", "starting_structure": "a guess, made by putting other elements into another crystal's structure, and relaxing or resizing it with learned potentials"}, "ground_state": {"method": "r²SCAN+rVV10", "program": "dft", "energy_above_hull_meV_per_atom": 0, "magnetic_order": "none"}, "notes_on_the_results": {"notes": ["The plasma frequency is 3.26 eV along c, 0.74 along b and 0.70 along a, with a root mean square of 1.97. On their own k-mesh, these sums have 0.30 states per eV and atom at the Fermi level.", "The resistivity times λ is 18.5 × 10⁻¹⁶ Ω m² along c, 229 along b and 243 along a, with a harmonic mean of 48.1.", "Its free electrons move almost only along one direction. Such a metal often opens a gap by a Peierls distortion, which needs a larger cell or less symmetry than the relaxation allows."]}, "run_times": {"this_property": ["r²SCAN+rVV10 single point with band energies, 5 runs (22 atoms, 108 k-points): from 26 s (bands at 32 k-points) to 59 s (bands at 189 k-points) on 16 vCPUs (Intel Xeon), summing to 3.8 min.", "BoltzTraP2, band interpolation and Boltzmann transport, 3 runs (22 atoms, 4 bands): from 2 s (32 irreducible k-points) to 2 s (189 irreducible k-points) on 4 vCPUs (AMD EPYC), summing to 6 s.", "Together these used 62 vCPU-minutes."]}}